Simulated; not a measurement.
{"formula": "Y2VRu5Si2", "space_group": "P4/mbm", "property": "magnetic ground state among collinear orders", "method": {"name": "r²SCAN", "program": "dft", "known_error": "On metals of V to Ni other than oxides and halides in our tests, it told rightly whether a magnet has a net moment or is an antiferromagnet in 82 of 96, made strong magnets' net moments 14% too large on average, and gave moments to 13 of 22 that have no magnetic order. Its competing phases and elements may have used any of our builds. Put on one zero, their energies agreed within 0.13 meV per atom in nine of ten, but about one magnetic run in fifty ended in another state."}, "values": {"magnetic_order": "none", "kind_of_order_is_decided_in_this_method": true, "net_moment_μB_per_formula_unit": 0.0}, "structure": {"cell": {"a": 9.929, "c": 3.17}, "sites": [["Y", "4g", 0.173, 0.673, 0], ["V", "2a", 0, 0, 0], ["Ru", "2c", 0, 0.5, 0.5], ["Ru", "8j", 0.0663, 0.2035, 0.5], ["Si", "4g", 0.3724, 0.8724, 0]], "relaxed_in": "r²SCAN", "starting_structure": "a guess, made by putting other elements into a known structure and scaling its cell"}, "ground_state": {"method": "r²SCAN", "program": "dft", "energy_above_hull_meV_per_atom": 8}, "notes_on_the_results": {"notes": ["No lower state came from starting with parallel spins."]}}